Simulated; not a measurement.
{"subject": "Diffusion of Cu in place of Ni, with one Ni vacancy, along the Σ3 (111)[1-10] symmetric tilt boundary of NiAl (CsCl type)", "series": ["Vacancies, alone or with a guest, diffusing along the Σ3 (111)[1-10] symmetric tilt boundary of NiAl (CsCl type), in which the moving element changes", "Diffusion of Cu in place of Ni, with one Ni vacancy, along grain boundaries of NiAl (CsCl type), in which the boundary changes"], "method": "Plane-wave PAW r²SCAN, at a cutoff of 480 eV, with no spin–orbit coupling, zero-point energy, tunnelling or entropy. The periodic cell has 128 sites and one defect, 8.1 Å from its images. Its size is fixed, as are the atoms at its second boundary, 13.6 Å away. The perfect crystal's cell has 128 sites, and meshes that are about as dense. A learned potential proposed the defect's forms and the hops between them, some of several atoms at once, within about 4.5 Å of the boundary. An optimiser of ours then relaxed on r²SCAN's forces the forms that might be lowest, and the forms and saddles of the lowest routes, aiming at 0.03 eV/Å, on 6 k-points and with a Gaussian smearing of 0.25 eV. Those runs had no spin. It passed by those of the host's hops that the potential, corrected by the case's DFT results, put about 0.3 eV or more under their route's top. Hops in which atoms pass from site to site in a ring round the cell, or that take an antisite about half its width from the rest of the defect, were left out. Each relaxed hop was traced from end to end, in steps that move no atom by more than about 1 Å, so a short one may have no points but its ends and its top. No frequencies were calculated. Each energy is a single point on 35 k-points, with a search for lower electronic states, extrapolated from a smearing of 0.15 eV. There the program solves a few k-points and interpolates to the rest, and the search's trials take a coarser mesh. The other methods are such single points on r²SCAN's deciding structures, on 35 k-points, scaled to their own volume of NiAl: PBEsol (360 eV, lengths × 0.9993) and RPBE (360 eV, lengths × 1.0186). Lengths, charges and moments are r²SCAN's. A route is a chain of hops that carries Cu on without end, at least partly along the named direction, and its migration barrier is its highest point over that defect's lowest form. A guest and its vacancy or extra atom travel together, within about half the cell's width, so routes on which they part are left out. Of the host's atoms only Ni was sent from site to site, so forms and routes with antisites weren't sought, though any that turned up count. They could raise or lower the barrier. Each migration barrier counts from the lowest state in its own cell, so where the boundary binds the mover it can have a higher one than the crystal and still carry more.", "known_errors": "In random cases without a gap, a second search, twice as hard and on another potential, changed the easiest direction's value by 0.03 eV on average (2% of the mean value), and by over 0.1 eV in 4 of 32, and the other direction's by 0.02 eV on average (1% of the mean value), and by over 0.1 eV in 3 of 32. In tests, mostly of metals' grain boundaries, a new search in a cell of about twice the area changed the easiest direction's value by 0.15 eV on average (8% of the mean value), and by over 0.1 eV in 7 of 12, and the other direction's by 0.13 eV on average (6% of the mean value), and by over 0.1 eV in 3 of 11. One ordered boundary or interface at 0 K isn't a real one, which is more disordered and has many routes. ", "lab_check": "Too few measurements could be compared to pass or fail our migration barriers in conducting compounds. The mean error of r²SCAN was 1.56 eV for 3 loosely measured activation energies of guests in films of TiN (205% of their size, with all of ours too high). Such measurements disagree widely, and a film may have open gaps between its grains.", "clean_boundary": {"method": "r²SCAN", "crystal": "CsCl type", "sigma": 3, "disorientation_deg": 60.0, "energy_J_m2": 0.834, "excess_volume_A": 0.34, "roomiest_hole_radius_A": 1.94, "roomiest_hole_radius_in_the_bulk_A": 1.6, "repeat_in_coincidence_cells": 1, "found_by": "A search of 665 trials on interatomic potentials, ranked by the learned PET-MAD, varied the grains' slide, the boundary's number of atoms and its repeat, at the crystal's composition. r²SCAN relaxed the lowest candidates, and this is the lowest of those that ended soundly, or the simplest that ties with it."}, "doubts": ["At the boundary a lone Ni vacancy's lowest route passes through antisites in r²SCAN. Those weren't sought systematically beside the guest, so the guest's barrier may be too high, and its values don't compare with that vacancy's."], "in_the_perfect_crystal": [{"defect": "Cu in place of Ni, with one Ni vacancy", "searched": {"PET-MAD": {"starts": 20, "forms": 4, "paths": 13}, "r²SCAN": {"forms": 4, "paths": 2}}, "forms": [{"form": "A", "Cu": {"neighbours_A": {"Al": [2.5, 2.5, 2.5, 2.52, 2.52, 2.52, 2.53, 2.55], "Ni": [2.85, 2.85, 2.85, 2.89, 2.89, 2.89]}, "next_atom_beyond_those_A": 4.03, "Voronoi_volume_A3": 12.2, "from_the_nearest_Ni_site_A": 0.03, "Bader_charge_e": -1.44}, "emptiest_Ni_site_before_it_was_emptied": {"neighbours_A": {"Al": [2.48, 2.48, 2.48, 2.48, 2.48, 2.48, 2.48, 2.48], "Ni": [2.86, 2.86, 2.86, 2.86, 2.86, 2.86]}, "next_atom_beyond_those_A": 4.05, "Voronoi_volume_A3": 11.7}, "nearest_atom_to_that_site_now_A": 2.38, "Cu_to_that_A": 4.93, "over_the_lowest_form_eV": {"r²SCAN": 0.0}}, {"form": "B", "Cu": {"neighbours_A": {"Al": [2.5, 2.51, 2.52, 2.52, 2.52, 2.52, 2.53, 2.53], "Ni": [2.85, 2.85, 2.86, 2.86, 2.89, 2.89]}, "next_atom_beyond_those_A": 4.02, "Voronoi_volume_A3": 12.1, "from_the_nearest_Ni_site_A": 0.03, "Bader_charge_e": -1.38}, "emptiest_Ni_site_before_it_was_emptied": {"neighbours_A": {"Al": [2.48, 2.48, 2.48, 2.48, 2.48, 2.48, 2.48, 2.48], "Ni": [2.86, 2.86, 2.86, 2.86, 2.86, 2.86]}, "next_atom_beyond_those_A": 4.05, "Voronoi_volume_A3": 11.7}, "nearest_atom_to_that_site_now_A": 2.4, "Cu_to_that_A": 4.02, "over_the_lowest_form_eV": {"r²SCAN": 0.0}}, {"form": "C", "Cu": {"neighbours_A": {"Al": [2.51, 2.51, 2.51, 2.51, 2.51, 2.51, 2.51, 2.51], "Ni": [2.83, 2.83, 2.88, 2.88, 2.88, 2.88]}, "next_atom_beyond_those_A": 4.05, "Voronoi_volume_A3": 12.1, "from_the_nearest_Ni_site_A": 0.0, "Bader_charge_e": -1.45}, "emptiest_Ni_site_before_it_was_emptied": {"neighbours_A": {"Al": [2.48, 2.48, 2.48, 2.48, 2.48, 2.48, 2.48, 2.48], "Ni": [2.86, 2.86, 2.86, 2.86, 2.86, 2.86]}, "next_atom_beyond_those_A": 4.05, "Voronoi_volume_A3": 11.7}, "nearest_atom_to_that_site_now_A": 2.42, "Cu_to_that_A": 5.73, "over_the_lowest_form_eV": {"r²SCAN": 0.05}}, {"form": "D", "Cu": {"neighbours_A": {"Al": [2.5, 2.5, 2.5, 2.5, 2.52, 2.52, 2.52, 2.52], "Ni": [2.82, 2.85, 2.85, 2.85, 2.85]}, "next_atom_beyond_those_A": 4.03, "Voronoi_volume_A3": 12.2, "from_the_nearest_Ni_site_A": 0.03, "Bader_charge_e": -1.69}, "emptiest_Ni_site_before_it_was_emptied": {"neighbours_A": {"Al": [2.48, 2.48, 2.48, 2.48, 2.48, 2.48, 2.48, 2.48], "Ni": [2.86, 2.86, 2.86, 2.86, 2.86, 2.86]}, "next_atom_beyond_those_A": 4.05, "Voronoi_volume_A3": 11.7}, "nearest_atom_to_that_site_now_A": 2.43, "Cu_to_that_A": 2.9, "over_the_lowest_form_eV": {"r²SCAN": 0.08}}], "main_hops": [{"hop": 1, "between_forms": ["D", "D"], "atoms_that_move_A": [["Cu", 2.93]], "Cu_at_the_top": {"neighbours_A": {"Al": [2.27, 2.28, 2.29, 2.3]}, "next_atom_beyond_those_A": 3.16, "Voronoi_volume_A3": 15.7}, "top_over_its_two_ends_eV": {"r²SCAN": [2.32, 2.32]}, "top_over_the_lowest_form_eV": {"r²SCAN": 2.4}}, {"hop": 2, "between_forms": ["B", "D"], "atoms_that_move_A": [["Ni", 2.95]], "Ni_at_the_top": {"neighbours_A": {"Al": [2.2, 2.23, 2.27, 2.32]}, "next_atom_beyond_those_A": 3.03, "Voronoi_volume_A3": 15.3}, "top_over_its_two_ends_eV": {"r²SCAN": [2.82, 2.74]}, "top_over_the_lowest_form_eV": {"r²SCAN": 2.82}}], "lowest_route_in_any_direction": {"hops_in_a_repeat": 5, "repeat_A": 2.86, "highest_hop": 2, "migration_barrier_eV": {"r²SCAN": 2.82, "PBEsol": 2.67, "RPBE": 2.41}}}], "at_the_boundary": [{"defect": "Cu in place of Ni, with one Ni vacancy", "searched": {"PET-MAD": {"starts": 52, "forms": 40, "paths": 91}, "r²SCAN": {"forms": 9, "paths": 6, "further_tops_looked_at": 3}}, "forms": [{"form": "A", "Cu": {"height_A": 1.18, "neighbours_A": {"Ni": [2.35, 2.71, 2.71, 2.73], "Al": [2.4, 2.46, 2.46, 2.46, 2.66, 2.66, 2.69]}, "next_atom_beyond_those_A": 3.72, "Voronoi_volume_A3": 12.3, "from_the_nearest_Ni_site_A": 0.03, "Bader_charge_e": -1.53}, "emptiest_Ni_site_before_it_was_emptied": {"height_A": 4.29, "neighbours_A": {"Al": [2.46, 2.46, 2.46, 2.48, 2.48, 2.48, 2.49, 2.53], "Ni": [2.88, 2.88, 2.88, 2.9, 2.9, 2.9]}, "next_atom_beyond_those_A": 3.89, "Voronoi_volume_A3": 11.8}, "nearest_atom_to_that_site_now_A": 2.38, "Cu_to_that_A": 3.88, "over_the_lowest_form_eV": {"r²SCAN": 0.0}}, {"form": "B", "Cu": {"height_A": 1.16, "neighbours_A": {"Ni": [2.35, 2.69, 2.69, 2.69], "Al": [2.41, 2.47, 2.47, 2.47, 2.65, 2.65, 2.65]}, "next_atom_beyond_those_A": 3.73, "Voronoi_volume_A3": 12.3, "from_the_nearest_Ni_site_A": 0.03, "Bader_charge_e": -1.56}, "emptiest_Ni_site_before_it_was_emptied": {"height_A": 4.29, "neighbours_A": {"Al": [2.46, 2.46, 2.46, 2.48, 2.48, 2.48, 2.49, 2.53], "Ni": [2.88, 2.88, 2.88, 2.9, 2.9, 2.9]}, "next_atom_beyond_those_A": 3.89, "Voronoi_volume_A3": 11.8}, "nearest_atom_to_that_site_now_A": 2.39, "Cu_to_that_A": 5.63, "over_the_lowest_form_eV": {"r²SCAN": 0.04}}, {"form": "C", "Cu": {"height_A": 1.15, "neighbours_A": {"Ni": [2.35, 2.7, 2.71, 2.71], "Al": [2.38, 2.45, 2.45, 2.46, 2.62, 2.62, 2.66]}, "next_atom_beyond_those_A": 3.68, "Voronoi_volume_A3": 12.1, "from_the_nearest_Ni_site_A": 0.03, "Bader_charge_e": -1.59}, "emptiest_Ni_site_before_it_was_emptied": {"height_A": 1.18, "neighbours_A": {"Al": [2.34, 2.41, 2.41, 2.41, 2.62, 2.62, 2.62], "Ni": [2.36, 2.72, 2.72, 2.72]}, "next_atom_beyond_those_A": 3.76, "Voronoi_volume_A3": 11.8}, "nearest_atom_to_that_site_now_A": 2.1, "Cu_to_that_A": 4.67, "over_the_lowest_form_eV": {"r²SCAN": 0.38}}, {"form": "D", "Cu": {"height_A": 1.16, "neighbours_A": {"Ni": [2.35, 2.67, 2.72, 2.72], "Al": [2.38, 2.47, 2.47, 2.47, 2.62, 2.63, 2.65]}, "next_atom_beyond_those_A": 3.68, "Voronoi_volume_A3": 12.1, "from_the_nearest_Ni_site_A": 0.03, "Bader_charge_e": -1.56}, "emptiest_Ni_site_before_it_was_emptied": {"height_A": 1.18, "neighbours_A": {"Al": [2.34, 2.41, 2.41, 2.41, 2.62, 2.62, 2.62], "Ni": [2.36, 2.72, 2.72, 2.72]}, "next_atom_beyond_those_A": 3.76, "Voronoi_volume_A3": 11.8}, "nearest_atom_to_that_site_now_A": 2.11, "Cu_to_that_A": 4.04, "over_the_lowest_form_eV": {"r²SCAN": 0.43}}, {"form": "E", "Cu": {"height_A": 0.01, "neighbours_A": {"Al": [2.21, 2.21, 2.43, 2.45, 2.48], "Ni": [2.53, 2.53, 2.55, 2.57]}, "next_atom_beyond_those_A": 3.47, "Voronoi_volume_A3": 12.0, "from_the_nearest_Ni_site_A": 2.54}, "emptiest_Ni_site_before_it_was_emptied": {"height_A": 1.18, "neighbours_A": {"Al": [2.34, 2.41, 2.41, 2.41, 2.62, 2.62, 2.62], "Ni": [2.36, 2.72, 2.72, 2.72]}, "next_atom_beyond_those_A": 3.76, "Voronoi_volume_A3": 11.8}, "nearest_atom_to_that_site_now_A": 2.27, "Cu_to_that_A": 2.63, "over_the_lowest_form_eV": {"r²SCAN": 2.13}}, {"form": "F", "Cu": {"height_A": 0.97, "neighbours_A": {"Al": [2.49, 2.51, 2.55, 2.62, 2.62, 2.68, 2.69], "Ni": [2.5, 2.76, 2.82, 2.92]}, "next_atom_beyond_those_A": 3.49, "Voronoi_volume_A3": 14.6, "from_the_nearest_Ni_site_A": 0.22}, "emptiest_Ni_site_before_it_was_emptied": {"height_A": 1.18, "neighbours_A": {"Al": [2.34, 2.41, 2.41, 2.41, 2.62, 2.62, 2.62], "Ni": [2.36, 2.72, 2.72, 2.72]}, "next_atom_beyond_those_A": 3.76, "Voronoi_volume_A3": 11.8}, "nearest_atom_to_that_site_now_A": 2.27, "Cu_to_that_A": 4.05, "host_atoms_well_off_their_sites": 1, "over_the_lowest_form_eV": {"r²SCAN": 2.13}}], "main_hops": [{"hop": 1, "between_forms": ["E", "C"], "atoms_that_move_A": [["Cu", 2.62]], "Cu_at_the_top": {"height_A": 0.38, "neighbours_A": {"Al": [2.17, 2.35, 2.35, 2.39], "Ni": [2.34]}, "next_atom_beyond_those_A": 2.81, "Voronoi_volume_A3": 13.3, "Bader_charge_e": -1.4}, "top_over_its_two_ends_eV": {"r²SCAN": [0.15, 1.9]}, "top_over_the_lowest_form_eV": {"r²SCAN": 2.28}}, {"hop": 2, "between_forms": ["F", "one that isn't listed"], "atoms_that_move_A": [["Ni", 2.78]], "Ni_at_the_top": {"height_A": 0.42, "neighbours_A": {"Al": [2.14, 2.32, 2.33, 2.35], "Ni": [2.34]}, "next_atom_beyond_those_A": 2.81, "Voronoi_volume_A3": 13.1, "Bader_charge_e": -1.72}, "top_over_the_lowest_form_eV": {"r²SCAN": 2.36}}, {"hop": 3, "between_forms": ["F", "D"], "atoms_that_move_A": [["Ni", 2.6]], "Ni_at_the_top": {"height_A": 0.44, "neighbours_A": {"Al": [2.14, 2.34, 2.35, 2.36], "Cu": [2.31]}, "next_atom_beyond_those_A": 2.89, "Voronoi_volume_A3": 13.1}, "top_over_its_two_ends_eV": {"r²SCAN": [0.25, 1.95]}, "top_over_the_lowest_form_eV": {"r²SCAN": 2.38}}], "lowest_route_along_[1-10]": {"hops_in_a_repeat": 9, "repeat_A": {"[1-10]": 2.02, "[11-2]": 3.5}, "highest_hop": 3, "migration_barrier_eV": {"r²SCAN": 2.38, "PBEsol": 2.31, "RPBE": 2.06}}, "lowest_route_along_[11-2]": {"hops_in_a_repeat": 9, "repeat_A": {"[1-10]": 2.02, "[11-2]": 3.5}, "highest_hop": 3, "migration_barrier_eV": {"r²SCAN": 2.38, "PBEsol": 2.31, "RPBE": 2.06}}}], "result": {"in the perfect crystal": {"migration_barrier_eV": {"r²SCAN": 2.82, "PBEsol": 2.67, "RPBE": 2.41}}, "along [1-10]": {"migration_barrier_eV": {"r²SCAN": 2.38, "PBEsol": 2.31, "RPBE": 2.06}}, "along [11-2]": {"migration_barrier_eV": {"r²SCAN": 2.38, "PBEsol": 2.31, "RPBE": 2.06}}, "segregation_energy_eV_negative_if_bound": {"r²SCAN": -0.42, "PBEsol": -0.4, "RPBE": -0.38}, "easiest_top_over_the_lowest_state_in_the_perfect_crystal_eV": {"r²SCAN": 1.96, "PBEsol": 1.9, "RPBE": 1.68}, "easiest_direction_less_the_perfect_crystal_eV": {"r²SCAN": -0.44, "PBEsol": -0.36, "RPBE": -0.34}, "agreement": "The methods agree on the sign. In r²SCAN, PBEsol and RPBE the migration barrier is lower along the boundary. They span 0.10 eV, or 23% of the largest.", "with_the_segregation_energy_counted": {"about": "That difference plus the segregation energy is the change in the activation energy of the flux that this defect carries, while it's dilute and in equilibrium with the perfect crystal. A strongly bound one soon fills its sites, and then gains less. Another defect may carry more.", "easiest_direction_less_the_perfect_crystal_eV": {"r²SCAN": -0.86, "PBEsol": -0.77, "RPBE": -0.72}, "agreement": "The methods agree on the sign. In r²SCAN, PBEsol and RPBE that flux has a lower activation energy along the boundary. They span 0.14 eV, or 16% of the largest."}, "log10_rates": {"about": "The common logarithm of (kT/h) exp(−E/kT), per second, with that migration barrier as E. The prefactor is assumed, and entropies and correlation are left out, so it may be off by a few powers of ten. It's for a defect that is already there.", "at_100_C": {"easiest direction": {"r²SCAN": -19.3, "PBEsol": -18.3, "RPBE": -14.9, "spread": 4.4}, "perfect crystal": {"r²SCAN": -25.2, "PBEsol": -23.2, "RPBE": -19.7, "spread": 5.5}}, "at_400_C": {"easiest direction": {"r²SCAN": -4.7, "PBEsol": -4.1, "RPBE": -2.3, "spread": 2.4}, "perfect crystal": {"r²SCAN": -8.0, "PBEsol": -6.8, "RPBE": -4.9, "spread": 3.1}}}}, "structures": {"of": "Cu in place of Ni, with one Ni vacancy, at the boundary, relaxed in r²SCAN", "cell_A": [[8.0999, 0.0, 0.0], [4.05, 7.0148, 0.0], [0.0, 0.0, 27.1272]], "boundary_at_z_A": 13.56, "symbols": "Al Al Al Al Al Al Al Al Al Al Al Al Ni Ni Ni Ni Ni Ni Ni Ni Al Al Al Al Al Al Al Al Al Al Al Al Al Al Al Al Al Al Al Al Al Al Al Al Al Al Al Al Al Al Al Al Al Al Al Al Al Al Al Al Al Al Al Al Al Al Al Al Al Al Al Al Ni Ni Ni Ni Ni Ni Ni Ni Ni Ni Ni Ni Ni Ni Ni Ni Ni Ni Ni Ni Ni Ni Ni Ni Ni Ni Ni Ni Ni Ni Ni Ni Ni Ni Ni Ni Ni Ni Ni Ni Ni Ni Ni Ni Ni Ni Ni Ni Ni Ni Ni Ni Ni Ni Cu", "lowest_form_A": [[1.01, 0.58, 0.0], [3.04, 1.75, 1.76], [3.04, 1.75, 25.37], [3.04, 4.09, 0.0], [5.06, 5.26, 1.76], [5.06, 5.26, 25.37], [5.06, 0.58, 0.0], [7.09, 1.75, 1.76], [7.09, 1.75, 25.37], [7.09, 4.09, 0.0], [9.11, 5.26, 1.76], [9.11, 5.26, 25.37], [5.06, 2.92, 1.18], [5.06, 2.92, 25.95], [7.09, 6.43, 1.18], [7.09, 6.43, 25.95], [9.11, 2.92, 1.18], [9.11, 2.92, 25.95], [11.14, 6.43, 1.18], [11.14, 6.43, 25.95], [5.07, 2.92, 3.53], [1.01, 0.58, 5.1], [3.04, 1.76, 6.84], [5.04, 2.91, 8.46], [1.07, 0.62, 9.99], [3.07, 1.78, 11.66], [5.06, 2.92, 13.56], [3.04, 1.76, 15.3], [1.01, 0.59, 17.08], [5.06, 2.92, 18.67], [3.04, 1.76, 20.34], [1.01, 0.59, 22.01], [5.06, 2.92, 23.6], [7.09, 6.43, 3.53], [3.04, 4.1, 5.11], [5.08, 5.26, 6.78], [7.09, 6.47, 8.46], [3.04, 4.05, 10.01], [5.06, 5.23, 11.79], [7.13, 6.41, 13.58], [5.07, 5.26, 15.32], [3.04, 4.1, 17.08], [7.09, 6.43, 18.68], [5.07, 5.26, 20.34], [3.04, 4.09, 22.01], [7.09, 6.43, 23.6], [9.12, 2.92, 3.53], [5.07, 0.59, 5.11], [7.09, 1.77, 6.78], [9.15, 2.91, 8.46], [5.03, 0.6, 10.01], [7.06, 1.77, 11.79], [9.11, 2.98, 13.58], [7.09, 1.76, 15.32], [5.07, 0.59, 17.08], [9.12, 2.92, 18.68], [7.09, 1.76, 20.34], [5.06, 0.59, 22.01], [9.11, 2.92, 23.6], [11.14, 6.43, 3.53], [7.09, 4.09, 5.12], [9.11, 5.26, 6.76], [11.15, 6.44, 8.46], [7.1, 4.1, 10.03], [9.12, 5.27, 11.77], [11.1, 6.41, 13.56], [9.12, 5.26, 15.35], [7.09, 4.09, 17.09], [11.14, 6.43, 18.67], [9.12, 5.26, 20.35], [7.09, 4.09, 22.01], [11.14, 6.43, 23.6], [1.01, 0.58, 2.58], [3.04, 1.76, 4.31], [5.05, 2.92, 5.99], [1.0, 0.58, 7.56], [5.1, 2.94, 10.96], [1.01, 0.58, 14.73], [5.06, 2.92, 16.14], [3.04, 1.76, 17.84], [1.01, 0.59, 19.54], [5.07, 2.92, 21.15], [3.04, 1.76, 22.83], [1.01, 0.58, 24.54], [3.04, 4.09, 2.58], [5.07, 5.26, 4.28], [7.09, 6.45, 5.98], [3.04, 4.12, 7.57], [5.07, 5.27, 9.28], [7.08, 6.41, 11.0], [3.04, 4.07, 12.35], [3.04, 4.1, 14.73], [7.09, 6.44, 16.14], [5.06, 5.26, 17.85], [3.04, 4.09, 19.53], [7.09, 6.43, 21.15], [5.06, 5.26, 22.84], [3.04, 4.09, 24.54], [5.06, 0.58, 2.58], [7.09, 1.76, 4.28], [9.13, 2.92, 5.98], [5.09, 0.57, 7.57], [7.1, 1.76, 9.28], [9.09, 2.92, 11.0], [5.04, 0.6, 12.35], [5.07, 0.58, 14.73], [9.12, 2.92, 16.14], [7.09, 1.75, 17.85], [5.06, 0.59, 19.53], [9.12, 2.92, 21.15], [7.09, 1.76, 22.84], [5.06, 0.58, 24.54], [7.09, 4.09, 2.58], [9.12, 5.26, 4.29], [11.14, 6.43, 6.0], [7.1, 4.1, 7.59], [9.12, 5.26, 9.24], [11.16, 6.44, 10.98], [7.1, 4.1, 12.38], [7.09, 4.1, 14.76], [11.15, 6.44, 16.14], [9.12, 5.26, 17.87], [7.09, 4.09, 19.54], [11.14, 6.43, 21.15], [9.11, 5.26, 22.84], [7.09, 4.09, 24.54], [1.04, 0.6, 12.38]], "top_of_the_easiest_route_A": [[1.01, 0.58, 0.0], [3.04, 1.75, 1.76], [3.04, 1.75, 25.37], [3.04, 4.09, 0.0], [5.06, 5.26, 1.76], [5.06, 5.26, 25.37], [5.06, 0.58, 0.0], [7.09, 1.75, 1.76], [7.09, 1.75, 25.37], [7.09, 4.09, 0.0], [9.11, 5.26, 1.76], [9.11, 5.26, 25.37], [5.06, 2.92, 1.18], [5.06, 2.92, 25.95], [7.09, 6.43, 1.18], [7.09, 6.43, 25.95], [9.11, 2.92, 1.18], [9.11, 2.92, 25.95], [11.14, 6.43, 1.18], [11.14, 6.43, 25.95], [5.09, 2.94, 3.53], [1.06, 0.6, 5.13], [3.1, 1.78, 6.7], [5.17, 2.97, 8.46], [1.11, 0.62, 10.18], [3.32, 1.89, 11.32], [5.07, 2.82, 13.53], [2.93, 1.81, 15.34], [0.93, 0.55, 17.1], [4.98, 2.9, 18.67], [2.98, 1.73, 20.33], [0.97, 0.57, 22.02], [5.04, 2.92, 23.6], [7.12, 6.44, 3.52], [3.09, 4.11, 5.11], [5.13, 5.29, 6.82], [7.16, 6.45, 8.47], [3.13, 4.15, 10.05], [5.07, 5.35, 11.96], [7.23, 6.19, 13.62], [4.87, 5.09, 15.23], [2.94, 4.07, 17.0], [7.0, 6.41, 18.67], [5.0, 5.24, 20.32], [3.0, 4.07, 22.0], [7.06, 6.42, 23.6], [9.14, 2.93, 3.52], [5.11, 0.6, 5.11], [7.16, 1.78, 6.81], [9.19, 2.95, 8.46], [5.17, 0.61, 10.0], [7.21, 1.69, 11.89], [9.0, 3.11, 13.65], [6.96, 1.72, 15.34], [4.96, 0.53, 17.09], [9.04, 2.89, 18.7], [7.02, 1.73, 20.35], [5.02, 0.57, 22.01], [9.09, 2.91, 23.61], [11.17, 6.44, 3.53], [7.13, 4.11, 5.11], [9.19, 5.29, 6.77], [11.24, 6.46, 8.47], [7.22, 4.14, 10.04], [9.16, 5.24, 11.77], [10.9, 6.34, 13.6], [9.05, 5.23, 15.45], [7.0, 4.07, 17.13], [11.08, 6.4, 18.68], [9.06, 5.24, 20.37], [7.04, 4.08, 22.02], [11.11, 6.42, 23.61], [1.02, 0.59, 2.59], [3.07, 1.77, 4.26], [5.14, 2.95, 5.99], [1.09, 0.61, 7.62], [3.1, 1.79, 9.05], [5.27, 3.04, 10.96], [2.33, 1.31, 13.13], [4.99, 2.86, 16.17], [2.94, 1.75, 17.78], [0.94, 0.57, 19.56], [5.01, 2.91, 21.14], [3.0, 1.74, 22.84], [1.0, 0.58, 24.55], [3.04, 4.1, 2.58], [5.1, 5.28, 4.3], [7.14, 6.43, 5.98], [3.11, 4.11, 7.58], [5.16, 5.33, 9.41], [7.13, 6.44, 11.07], [3.07, 4.03, 12.52], [6.94, 6.38, 16.15], [4.96, 5.22, 17.76], [2.97, 4.07, 19.52], [7.03, 6.41, 21.14], [5.03, 5.25, 22.83], [3.03, 4.09, 24.54], [5.07, 0.59, 2.59], [7.13, 1.77, 4.3], [9.16, 2.95, 5.96], [5.12, 0.61, 7.58], [7.22, 1.78, 9.34], [9.2, 2.92, 11.06], [5.08, 0.6, 12.35], [4.92, 0.56, 14.75], [8.97, 2.88, 16.21], [7.01, 1.72, 17.86], [5.0, 0.55, 19.53], [9.06, 2.9, 21.17], [7.06, 1.74, 22.84], [5.05, 0.58, 24.54], [7.1, 4.1, 2.58], [9.15, 5.27, 4.28], [11.21, 6.45, 6.0], [7.19, 4.13, 7.59], [9.22, 5.3, 9.25], [11.16, 6.42, 11.0], [7.12, 4.07, 12.38], [7.0, 4.04, 14.8], [11.09, 6.42, 16.15], [9.06, 5.22, 17.92], [7.02, 4.06, 19.55], [11.09, 6.41, 21.16], [9.08, 5.25, 22.84], [7.08, 4.09, 24.55], [0.81, 0.43, 14.64]]}, "run_times": ["search for forms and paths on the learned potential PET-MAD, 2 runs (127 atoms): 27 to 734 s each on 16 vCPUs (AMD EPYC 9755, Intel Xeon).", "r²SCAN relaxations of forms, paths and saddles in the DFT code, 12 runs (127 atoms): 175 to 999 s each on 8 vCPUs (AMD EPYC, AMD EPYC 9755, Intel Xeon).", "search for forms and paths on the learned potential PET-MAD, 9 runs (127 atoms): 2 to 247 s each on 8 vCPUs (AMD EPYC, AMD EPYC 9755, Intel Xeon).", "r²SCAN relaxations of forms, paths and saddles in the DFT code, 7 runs (127 atoms): 12 to 24 s each on one H100.", "force constants on the learned potential PET-MAD, from which DFT's optimiser starts, 6 runs (127 atoms): 36 to 47 s each on 8 vCPUs (AMD EPYC 9755).", "r²SCAN single point, with a search for lower electronic states, in the DFT code, 11 runs (127 atoms): 196 to 767 s each on 16 vCPUs (AMD EPYC, AMD EPYC 9755, Intel Xeon, Intel Xeon 6975P-C).", "r²SCAN single point, with a search for lower electronic states, in the DFT code, 4 runs (127 atoms): 38 to 57 s each on one H100.", "PBEsol stresses of the perfect crystal, for its lattice, in the DFT code (2 atoms): 5 s on 16 vCPUs (AMD EPYC).", "PBEsol single point, with a search for lower electronic states, in the DFT code, 7 runs (127 atoms): 18 to 35 s each on one H100.", "RPBE stresses of the perfect crystal, for its lattice, in the DFT code (2 atoms): 7 s on 16 vCPUs (AMD EPYC).", "RPBE single point, with a search for lower electronic states, in the DFT code, 8 runs (127 to 128 atoms): 18 to 32 s each on one H100.", "r²SCAN single point, with a search for lower electronic states, in the DFT code, 2 runs (128 atoms): 32 to 71 s each on one H200.", "PBEsol single point, with a search for lower electronic states, in the DFT code, 2 runs (128 atoms): 18 to 24 s each on one H200.", "RPBE single point, with a search for lower electronic states, in the DFT code (128 atoms): 21 s on one H200."]}